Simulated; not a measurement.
{"material": "amorphous Si₃₉Al₃₂Sc₂₁La₈ oxynitride with 11% N", "family": "silicate, aluminate and oxynitride glasses", "design": {"Al": 32, "Mg": 0, "Sr": 0, "La": 8, "Y": 0, "Sc": 21, "Ta": 0, "Ti": 0, "nitrogen": 11}, "nominal_atomic_percent": {"Si": 14.96, "Al": 12.28, "Sc": 8.06, "La": 3.07, "O": 54.86, "N": 6.78}, "method": "One small cell of this glass, which a learned potential quenched from the melt. r²SCAN in the DFT code relaxed the atoms without spin, in a cell whose volume the potential had set, and HSE06 was run on the result. A gap lies between a cell's highest filled and lowest empty levels at Γ, so tail and defect states count. The formation energy is from the elements' crystals and O₂ and N₂ molecules, with no correction. The quench is many orders of magnitude faster than any real melt's, and the glass has no hydrogen or pores, so a deposited film may be denser or lighter. This composition may crystallise, unmix or lose nitrogen when it is really melted.", "check_against_measurements": "None of these values has been checked against measurements.", "atoms_in_the_cell": {"Al": 10, "La": 3, "N": 6, "O": 45, "Sc": 7, "Si": 12}, "shows_crystalline_order": false, "formation_energy_ev_per_atom": -2.983, "r2scan_gap_ev": 3.475, "hse06_gap_ev": 4.526, "relaxation": {"converged": true, "steps": 8, "energy_change_ev": -0.148, "largest_force_left_ev_per_angstrom": 0.047}, "structure_from_the_learned_potential": {"cubic_cell_side_angstrom": 10.231, "positions_angstrom": {"Al": [[8.971, 2.995, 4.48], [3.566, 4.783, 5.49], [8.839, 8.366, 4.3], [5.501, 6.969, 0.06], [6.603, 8.948, 2.153], [6.214, 7.637, 7.149], [6.514, 5.156, 4.965], [0.197, 7.594, 9.229], [4.808, 2.104, 5.165], [4.281, 6.642, 3.147]], "La": [[4.954, 0.491, 8.084], [0.853, 5.337, 3.593], [6.235, 4.039, 2.14]], "N": [[6.735, 1.34, 9.528], [9.181, 7.687, 7.87], [3.475, 5.542, 7.204], [5.149, 3.907, 5.151], [9.189, 2.791, 8.785], [8.527, 9.525, 5.905]], "O": [[4.28, 1.142, 3.751], [7.626, 1.594, 7.013], [1.981, 0.014, 2.353], [3.217, 8.863, 8.032], [9.891, 3.037, 6.028], [9.117, 5.126, 7.37], [5.849, 5.93, 3.496], [5.927, 0.646, 5.588], [5.841, 0.321, 1.623], [3.547, 0.175, 10.087], [1.364, 8.798, 9.994], [3.264, 6.354, 4.596], [4.97, 8.208, 6.06], [3.738, 1.823, 6.559], [9.266, 10.173, 8.676], [1.36, 6.457, 8.668], [8.168, 9.926, 1.298], [1.145, 1.358, 7.974], [5.476, 5.234, 0.367], [7.141, 8.957, 3.807], [9.574, 7.544, 0.533], [5.789, 6.733, 8.562], [7.892, 4.343, 4.362], [7.218, 6.467, 6.19], [9.677, 6.909, 5.291], [0.102, 9.119, 3.475], [4.829, 8.292, 2.727], [3.081, 4.6, 9.625], [8.072, 1.539, 4.356], [1.234, 3.987, 7.806], [1.188, 0.956, 4.784], [2.092, 3.95, 5.024], [10.007, 3.381, 3.126], [8.857, 7.066, 2.927], [7.781, 2.357, 1.511], [3.981, 7.826, 0.111], [6.564, 3.668, 8.192], [0.141, 1.3, 0.389], [6.88, 9.092, 7.899], [2.665, 8.995, 4.727], [6.939, 7.483, 1.058], [3.744, 3.03, 1.426], [3.293, 5.609, 2.057], [8.437, 5.119, 1.169], [1.262, 4.301, 1.236]], "Sc": [[9.663, 3.288, 1.155], [3.088, 7.646, 6.358], [0.069, 9.651, 1.337], [1.733, 2.178, 6.181], [5.073, 4.831, 8.607], [3.734, 0.988, 1.786], [4.916, 9.441, 4.392]], "Si": [[2.986, 8.915, 9.666], [7.193, 0.966, 0.863], [8.518, 9.214, 7.57], [7.497, 2.376, 8.45], [8.453, 6.73, 1.416], [2.24, 5.187, 8.297], [9.87, 3.731, 7.495], [8.885, 6.552, 6.655], [7.61, 0.693, 5.625], [10.155, 1.291, 8.985], [2.875, 4.371, 1.051], [1.529, 9.894, 3.919]]}}, "structure_relaxed_by_dft": {"cubic_cell_side_angstrom": 10.231, "positions_angstrom": {"Al": [[8.963, 2.989, 4.488], [3.581, 4.788, 5.499], [8.818, 8.413, 4.309], [5.512, 6.966, 0.024], [6.596, 8.944, 2.149], [6.235, 7.646, 7.139], [6.541, 5.163, 4.937], [0.183, 7.575, 9.266], [4.805, 2.122, 5.158], [4.295, 6.635, 3.128]], "La": [[4.926, 0.482, 8.06], [0.924, 5.283, 3.61], [6.221, 4.006, 2.128]], "N": [[6.713, 1.364, 9.551], [9.193, 7.697, 7.882], [3.424, 5.563, 7.196], [5.167, 3.922, 5.128], [9.179, 2.789, 8.767], [8.531, 9.544, 5.913]], "O": [[4.288, 1.148, 3.734], [7.602, 1.581, 7.037], [1.987, 0.013, 2.356], [3.173, 8.829, 8.023], [9.896, 3.022, 6.027], [9.131, 5.131, 7.315], [5.872, 5.925, 3.455], [5.909, 0.653, 5.6], [5.848, 0.32, 1.625], [3.543, 0.142, 10.092], [1.359, 8.793, 10.006], [3.289, 6.355, 4.588], [4.984, 8.215, 6.053], [3.73, 1.849, 6.55], [9.246, 10.191, 8.692], [1.314, 6.38, 8.797], [8.175, 9.911, 1.317], [1.156, 1.335, 7.988], [5.456, 5.237, 0.336], [7.087, 9.004, 3.82], [9.575, 7.544, 0.58], [5.8, 6.717, 8.529], [7.928, 4.364, 4.346], [7.244, 6.497, 6.166], [9.722, 6.937, 5.29], [0.096, 9.162, 3.479], [4.819, 8.299, 2.727], [3.102, 4.559, 9.604], [8.035, 1.556, 4.376], [1.231, 3.977, 7.794], [1.223, 0.978, 4.785], [2.12, 3.937, 5.024], [10.032, 3.333, 3.136], [8.755, 7.14, 2.957], [7.824, 2.34, 1.525], [3.985, 7.805, 0.083], [6.528, 3.65, 8.163], [0.137, 1.299, 0.388], [6.875, 9.098, 7.918], [2.657, 9.004, 4.731], [6.919, 7.489, 1.044], [3.768, 3.015, 1.408], [3.294, 5.57, 2.06], [8.433, 5.136, 1.213], [1.277, 4.251, 1.222]], "Sc": [[9.662, 3.285, 1.191], [3.108, 7.676, 6.308], [0.07, 9.65, 1.347], [1.735, 2.17, 6.206], [5.071, 4.833, 8.59], [3.737, 0.987, 1.768], [4.959, 9.465, 4.377]], "Si": [[2.979, 8.897, 9.653], [7.206, 0.957, 0.869], [8.517, 9.226, 7.582], [7.485, 2.384, 8.457], [8.432, 6.745, 1.449], [2.222, 5.177, 8.314], [9.868, 3.732, 7.486], [8.912, 6.573, 6.642], [7.588, 0.702, 5.641], [10.154, 1.299, 8.979], [2.885, 4.347, 1.032], [1.532, 9.914, 3.923]]}}, "run_times": ["a learned potential's quench at 7 K/ps in LAMMPS, 4 melts to a run, 4 runs (399 to 401 atoms): 5,808 to 5,975 s each on 4 vCPUs (AMD EPYC).", "a learned potential's quench of 6 small cells in LAMMPS (81 atoms): 342 s on 4 vCPUs (AMD EPYC).", "r²SCAN relaxation, 6 runs (81 to 83 atoms): 31 to 103 s each on 16 vCPUs (AMD EPYC, Intel Xeon).", "r²SCAN single point, 6 runs (81 to 83 atoms): 6 to 10 s each on 16 vCPUs (AMD EPYC).", "HSE06 single point, 6 runs (81 to 83 atoms): 14 to 35 s each on 16 vCPUs (AMD EPYC, Intel Xeon)."]}